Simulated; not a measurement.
{"series": "The ideal strength of 2H crystals in shear on (0 0 0 1) along [1 -1 0 0]", "what_changes": "the crystal", "about": "These values are gathered from the members' own records, and the series may have further members that aren't given here. A pair of members is compared in the methods that have both. The methods disagree on it if two put it in opposite orders, each by more than any stated margin, and it's otherwise too close to tell if one is within that margin. Signs are counted likewise. A percentage is null where the mean size is within the margin. Agreement between methods doesn't show that they're right.", "quantities": [{"quantity": "the peak stress, in GPa", "methods_and_checks": ["The ideal strength is the first peak of the true stress against the engineering strain, along a path that keeps the cell's periodicity and the symmetry that the load leaves. It is an upper bound for a crystal with no defects, and real ones usually fail far below it. Each functional followed its own path in VASP 6.6.1 (a patched build), but any value of HSE06's is an estimate from a single point. On the cases calculated so far, the main method missed its check against published measurements, most of them taken from abstracts or at second hand: a crystal's lowest limit in shear differed from the stress at an indenter's first pop-in by 38% (1.9 GPa) at the median of 22 crystals, and was the higher in 12, and the order was right in 83% of the pairs whose measurements differ by over 30%. "], "members": [{"member": "2H-MoS2", "r2SCAN+rVV10": 0.57}, {"member": "2H-WS2", "r2SCAN+rVV10": 0.6}, {"member": "2H-WSe2", "r2SCAN+rVV10": 0.58, "rev-vdW-DF2": 0.5, "optB88-vdW": 0.42}]}, {"quantity": "the strain at the peak, in per cent", "methods_and_checks": ["The ideal strength is the first peak of the true stress against the engineering strain, along a path that keeps the cell's periodicity and the symmetry that the load leaves. It is an upper bound for a crystal with no defects, and real ones usually fail far below it. Each functional followed its own path in VASP 6.6.1 (a patched build), but any value of HSE06's is an estimate from a single point. On the cases calculated so far, the main method missed its check against published measurements, most of them taken from abstracts or at second hand: a crystal's lowest limit in shear differed from the stress at an indenter's first pop-in by 38% (1.9 GPa) at the median of 22 crystals, and was the higher in 12, and the order was right in 83% of the pairs whose measurements differ by over 30%. "], "members": [{"member": "2H-MoS2", "r2SCAN+rVV10": 5.2, "rev-vdW-DF2": 5.2, "optB88-vdW": 5.2}, {"member": "2H-WS2", "r2SCAN+rVV10": 5.2, "rev-vdW-DF2": 5.2, "optB88-vdW": 5.2}, {"member": "2H-WSe2", "r2SCAN+rVV10": 5.2, "rev-vdW-DF2": 5.2, "optB88-vdW": 4.4}], "agreement": {"margin": 2.0, "all methods": {"on_each_member's_sign": {"agree": 3, "disagree": 0}, "on_each_pair's_order": {"agree": 0, "disagree": 0, "too_close_to_tell": 3}}, "rev-vdW-DF2 against r2SCAN+rVV10": {"on_each_member's_sign": {"agree": 3, "disagree": 0}, "on_each_pair's_order": {"agree": 0, "disagree": 0, "too_close_to_tell": 3}, "mean_difference": 0.0, "mean_absolute_difference_as_percent_of_the_mean_size": 0.0, "mean_absolute_difference_in_changes_between_members_as_percent_of_their_mean_size": null}, "optB88-vdW against r2SCAN+rVV10": {"on_each_member's_sign": {"agree": 3, "disagree": 0}, "on_each_pair's_order": {"agree": 0, "disagree": 0, "too_close_to_tell": 3}, "mean_difference": -0.267, "mean_absolute_difference_as_percent_of_the_mean_size": 5.1, "mean_absolute_difference_in_changes_between_members_as_percent_of_their_mean_size": null}}}]}